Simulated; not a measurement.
{"step": "CH3NHC* → CH3NC* + H*", "face": "W(110)", "method": "r²SCAN+rVV10 single points in two plane-wave PAW programs, our DFT code and VASP 6.6.1 (at 600 eV, mostly on its GW or hard potentials, with real-space projectors and from a rough start in RPBE), on a saddle and the minima on its two sides, as rev-vdW-DF2 made them from a learned potential's path. They share the slab of 64 atoms, the k-mesh and the smearing. Both values are without spin, so that they can be compared. rev-vdW-DF2 found no moment at the saddle, though r²SCAN may have a lower, magnetic state. The minima needn't be the lowest states of the reactants and products, and a star marks what is adsorbed. This tests the programs, and says nothing of the functional's own error.", "bonded": {"before": "C to 3 W; N to 1 W", "top": "C to 3 W; N to 1 W; H to 1 W", "after": "C to 3 W; N to 2 W; H to 3 W"}, "top_above_the_minimum_before_it_eV": {"our DFT code": 1.138, "VASP": 1.133, "difference": "0.005 eV, 0.4% of their mean size"}, "top_above_the_minimum_after_it_eV": {"our DFT code": 1.742, "VASP": 1.745, "difference": "0.003 eV, 0.2% of their mean size"}, "run_times": ["r²SCAN+rVV10 single point on a slab in our DFT code, with a search for lower electronic states, 3 runs (71 atoms): 267 to 662 s each on 16 vCPUs (Intel Xeon)."]}